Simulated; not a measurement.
{"property": "ideal shear strength", "host": "CoSi2", "host_structure": "fluorite-type", "load": "shear on (1 1 1) along [1 1 -2]", "series": ["Ideal strengths of fluorite-type CoSi2", "The ideal strength of fluorite-type crystals in shear on (1 1 1) along [1 1 -2]"], "definition": "The crystal's (1 1 1) planes, whose normal is z, are sheared evenly towards [1 1 -2], which is x, with its atoms and the other five stresses relaxed. The ideal strength is the first peak of the true stress against the engineering strain, along a path that keeps the cell's periodicity and the symmetry that the load leaves. It is an upper bound for a crystal with no defects, and real ones usually fail far below it.", "method": "r²SCAN, PBEsol and RPBE each relaxed the crystal and followed its own path, in VASP 6.6.1 (a patched build), in a cell of 3 atoms with 4,096 k-points and Methfessel–Paxton smearing of 0.2 eV. All values are from plane waves to 600 eV and the PAW datasets Co_sv_GW and Si. Stresses were corrected for the basis's Pulay stress. An optimiser of ours relaxed whatever the load's symmetry leaves free, until what was left should change the stress by about 1% or 0.02 GPa, though a point, even the peak, can be some 6% high where the crystal is about to give way. The highest point was then nudged, within that symmetry, and relaxed again more tightly. A fall of under 2% or 0.12 GPa isn't counted as a peak. The peak is the highest calculated point, so its strain can be off by half a step, and its stress can be about 2% low. The runs had no spin, and at the highest stress a start from parallel moments found no lower state. r²SCAN's path was tested near its highest stress, and further back if it was unstable there. The test took the phonons by finite displacements (Phonopy), at the 8 wavevectors of a supercell of 24 atoms with 216 k-points, and long waves in every direction from the elastic constants under that stress. It misses instabilities at other wavevectors, and any that has healed by that strain. Wavevectors are in the conventional cell's reciprocal vectors. There is no spin–orbit coupling, zero-point motion or temperature.", "known_errors": "On the cases calculated so far, the main method missed its check against published measurements, most of them taken from abstracts or at second hand: a crystal's lowest limit in shear differed from the stress at an indenter's first pop-in by 38% (1.9 GPa) at the median of 22 crystals, and was the higher in 12, and the order was right in 83% of the pairs whose measurements differ by over 30%. In a sample of cases, a finer k-mesh with less smearing moved most peaks by under 1%, but several metals' by up to 7%. Where a curve pauses, the mesh can also decide whether that pause counts as the first peak, and so change the value severalfold. Single points in a second code, our DFT code, on the same structures gave most peak stresses within 2%, and all over 1 GPa within 6%. A metal's first slope is less certain than its peak. ", "peak_stress_GPa": {"r2SCAN": 20.5, "PBEsol": 21.0, "RPBE": 17.6}, "agreement": "The methods span 3.4 GPa, or 17% of their mean size.", "strain_at_the_peak_percent": {"r2SCAN": 31.5, "PBEsol": 31.5, "RPBE": 31.5}, "how_the_path_ends": {"r2SCAN, PBEsol and RPBE": "The stress passes through a smooth peak."}, "earlier_instability": "In r²SCAN the path becomes unstable at about 20.2% strain and 16.6 GPa, which is 81% of its highest stress, by a long elastic wave that runs along about (-0.8, 0, 0.5) in x, y and z and moves the atoms along (0.6, 0, 0.8). Beyond that the crystal would leave this path. It may fail there, or turn into a less symmetric form that carries more, which wasn't followed.", "peak_stress_over_modulus_under_this_load_r2SCAN": 0.329, "unstrained_crystal": {"space_group": "Fm-3m (225)", "conventional_cell_to_which_the_indices_refer": {"r2SCAN": {"a_ang": 5.313}, "PBEsol": {"a_ang": 5.315}, "RPBE": {"a_ang": 5.386}}, "modulus_under_this_load_from_the_elastic_constants_r2SCAN_GPa": 62, "the_same_from_a_parabola_through_the_path's_first_three_points_r2SCAN_GPa": 62, "structure_r2SCAN": {"cell_ang": [[-1.084, 1.878, 3.067], [-1.084, -1.878, 3.067], [2.169, 0.0, 3.067]], "atoms_ang": ["Co 0.000 0.000 0.000", "Si 0.000 0.000 2.300", "Si 0.000 0.000 6.901"]}}, "path_r2SCAN": {"columns": ["strain_percent", "stress_GPa", "energy_meV_per_atom", "volume_change_percent", "strain_along_z_percent", "the_Si–Si_bond_that_stretches_most_ang"], "rows": ["0.0 | 0.0 | 0.0 | 0.0 | 0.0 | 2.656", "1.4 | 0.89 | 0.5 | 0.0 | 0.0 | 2.671", "3.5 | 2.35 | 3.1 | 0.0 | -0.1 | 2.693", "7.0 | 5.08 | 13.2 | 0.2 | -0.2 | 2.734", "10.5 | 8.13 | 31.3 | 0.4 | -0.5 | 2.781", "14.0 | 11.3 | 57.9 | 0.8 | -0.8 | 2.835", "17.5 | 14.6 | 93.3 | 1.2 | -1.1 | 2.899", "21.0 | 17.2 | 136.1 | 1.8 | -1.8 | 2.995", "24.5 | 19.1 | 184.5 | 2.4 | -2.7 | 3.112", "28.0 | 20.1 | 237.5 | 3.1 | -3.1 | 3.23", "31.5 | 20.5 | 294.6 | 4.2 | -2.8 | 3.349", "33.2 | 20.3 | 324.2 | 4.9 | -2.3 | 3.407", "35.0 | 19.8 | 353.3 | 5.7 | -1.6 | 3.467"]}, "tests_of_stability_r2SCAN": {"columns": ["strain_percent", "lowest_phonon", "stiffness_of_the_softest_long_wave_GPa"], "rows": ["17.5 | 1.63 THz at q = (0.5, -0.5, 0.5) | 15.0", "21.0 | 0.26 THz at q = (0.5, -0.5, 0.5) | -4.4", "24.5 | 1.35i THz at q = (0.5, -0.5, 0.5) | -0.8", "28.0 | 1.96i THz at q = (0.5, -0.5, 0.5) | -3.4"]}, "path_PBEsol_strain_percent_and_stress_GPa": "0.0 0.0; 1.4 0.87; 3.5 2.26; 7.0 4.85; 10.5 7.76; 14.0 10.8; 17.5 14.1; 21.0 17.3; 24.5 19.1; 28.0 20.1; 31.5 21.0; 35.0 20.7; 38.5 18.9", "path_RPBE_strain_percent_and_stress_GPa": "0.0 0.0; 1.4 0.73; 3.5 1.92; 7.0 4.14; 10.5 6.66; 14.0 9.3; 17.5 12.1; 21.0 14.3; 24.5 15.8; 28.0 16.8; 31.5 17.6; 35.0 17.1", "at_the_highest_stress_r2SCAN": {"space_group": "C2/m (12)", "stresses_xx_yy_zz_yz_xz_xy_GPa_tension_positive": [0.01, 0.01, 0.01, 0.0, 20.5, 0.0], "bonds_in_the_cell_with_their_lengths_unstrained_and_here_ang": ["2 Si–Si: 2.66 to 3.35", "2 Co–Si: 2.30 to 2.59", "2 Co–Si: 2.30 to 2.35", "4 Co–Si: 2.30 to 2.30", "2 Si–Si: 2.66 to 2.56", "1 Si–Si: 2.66 to 2.40", "1 Si–Si: 2.66 to 2.31"], "structure": {"cell_ang": [[-0.149, 1.959, 2.982], [-0.149, -1.959, 2.982], [3.196, 0.0, 2.982]], "atoms_ang": ["Co 0.000 0.000 0.000", "Si 0.914 0.000 2.422", "Si 1.984 0.000 6.523"]}}, "run_times": ["r²SCAN relaxation of the crystal, in VASP (3 atoms): 308 s on 16 vCPUs (AMD EPYC).", "r²SCAN relaxations along the path, in VASP, 3 runs (3 atoms): 1,203 to 1,584 s each on 16 vCPUs (AMD EPYC, Intel Xeon).", "r²SCAN single point at the peak, and a trial of moments, in VASP (3 atoms): 1,168 s on 16 vCPUs (AMD EPYC).", "r²SCAN phonons and stiffness of the unstrained crystal, in VASP (24 atoms): 2,444 s on 32 vCPUs (AMD EPYC).", "r²SCAN phonons and stiffness of the strained crystal, in VASP, 4 runs (24 atoms): 4,702 to 8,543 s each on 32 vCPUs (AMD EPYC).", "PBEsol relaxation of the crystal, in VASP (3 atoms): 21 s on 16 vCPUs (AMD EPYC).", "PBEsol relaxations along the path, in VASP (3 atoms): 1,305 s on 16 vCPUs (AMD EPYC).", "RPBE relaxation of the crystal, in VASP (3 atoms): 29 s on 16 vCPUs (AMD EPYC).", "RPBE relaxations along the path, in VASP, 2 runs (3 atoms): 328 to 1,243 s each on 16 vCPUs (AMD EPYC)."]}